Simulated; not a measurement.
{"reaction": "Rh(Me-amd)(CO) + NH3 → RhH(Me-amd)(NH2)(CO)", "what": "Oxidative addition in the gas: the metal inserts into the N–H bond of NH3.", "abbreviations": {"Me-amd": "N,N'-dimethylacetamidinate, C4H9N2"}, "about": "One reaction of two uncharged molecules in the gas. The first is a precursor for atomic layer or chemical vapour deposition, a fragment of one or the product of its earlier exchanges, and the other a co-reactant, etchant, by-product or radical that it may meet. Such reactions run where doses overlap, and are only analogues of those on a surface. The reaction was listed by rule, so the same pair may react faster in another way, and its molecules may never have been made. Each is taken as a monomer, though some, such as BH3 and many of Al's, dimerise. Formulas show which atoms are joined, and no multiple bonds.", "method": {"program": "PySCF 2.15.1, in Gaussian basis sets with density fitting. Elements beyond Kr have scalar-relativistic core potentials, and lighter ones no relativity.", "search": "The learned potential OrbMol-v2 searched each molecule's shapes, conformers and spins. It sought the path from random guesses with the bonds half made, and by drawing the free molecules together, and followed each saddle down on both sides. Isomers of one complex are taken to interconvert freely.", "structures": "The lowest few forms of each molecule and the lowest path's saddles were relaxed in ωB97X-D3(BJ), in def2-TZVP with def2-SVP on C and H. So were that path's intermediates, and the reactants' complex and the deepest one where the potential binds them by over 34 kJ/mol, in one whole spin. That functional also gave the harmonic vibrations (by finite differences), the dipoles, the Mayer bond orders and the Hirshfeld charges, whose free atoms are spherical, spin-restricted Hartree–Fock ones.", "energies": "Single points on those structures in def2-TZVPD, with no counterpoise correction. ωB97M-V is the main method, and each molecule has the spin that is lowest in it. Open shells are unrestricted, and so is a singlet saddle, pair's complex or molecule with a partly filled d shell, where ωB97X-D3(BJ) finds that lower. Those states were tested for stability only in that functional, from which the others start. The d⁰ molecules of Cr, Ru and Os were tested too, unless a doubt says otherwise, but are taken as open shells only where all four functionals prefer that by 8 kJ/mol or more, since exact exchange favours it. Other singlet molecules are restricted and untested. r²SCAN has no exact exchange, and usually puts barriers too low. Spin–orbit coupling is left out, but for the levels of free O, OH and halogen atoms, which are from separate first-order PBE0 runs in our DFT code.", "thermal_terms": "Ideal gases at 1 bar, of rigid rotors with unscaled harmonic vibrations, each in one conformer. The entropy of modes under about 100 cm⁻¹ is damped by Grimme's formula. All the methods share these terms.", "rates": "Transition-state theory from the free reactants over each saddle, with Eckart's tunnelling. That is in series with their meeting, as hard spheres 5 Å across, and with the products' parting, by detailed balance with such a meeting (or for a single product, with its falling apart at kT/h). They're forward rates, in the limit of high pressure, with any complex in a steady state. An error of 10 kJ/mol changes one eightfold at 300 °C. The shared entropies' error can be tenfold too, and isn't in the spread."}, "known_errors": ["Against measurements on small molecules, ωB97M-V missed three of our five marks. Its reaction enthalpies are off by 7 kJ/mol on average (8%) in 27 cases with no transition metal, which passed, and by 20 (24%) in 14 with one, which missed. Its 16 rates of abstraction are off threefold on average, which passed. Its 12 other rates are off twentyfold, and their changes between like cases by 106%, which missed. The worst are its only two of transition metals: Ti(NMe2)4 with NH3 is ten million times too slow, for no known reason, and Fe(CO)4 with H2, which changes spin, 20,000 times too fast. Its 20 activation energies are off by 7 kJ/mol (42%), which missed. In that order CCSD(T), which lacks that Ti case, is off by 6%, 16%, elevenfold, eightfold and 21%. Four more cases have no calculated rate. Nearly all the rates are of silanes and germanes, and none is of Mo, W, Ru, Rh or Ir, nor of an exchange between centres, a silylation, an addition to an oxo or a transfer of O.", "In 47 random cases with a rate, most of them small, a separate search from other random starts gave one over ten times higher in 1 (2%), by 300,000 times, and over ten times lower in 2.", "DFT refines only the potential's lowest saddle for a stage, unless that fails. "], "molecules": {"Rh(Me-amd)(CO)": {"spin": "singlet", "charges_e": ["Rh +0.21"], "dipole_D": 3.71, "symmetry_number": 1}, "NH3": {"spin": "singlet", "reacting_bonds": ["N–H 1.01 Å, order 1.00"], "charges_e": ["N -0.33"], "dipole_D": 1.7, "symmetry_number": 3}, "RhH(Me-amd)(NH2)(CO)": {"spin": "singlet", "reacting_bonds": ["Rh–N 1.95 Å, order 0.99", "Rh–H 1.50 Å, order 0.94"], "charges_e": ["Rh +0.41"], "dipole_D": 3.02, "symmetry_number": 1}}, "the_parted_bond_in_the_product": "N–H 2.81 Å, order 0.03", "reaction_enthalpy_at_298_K_kJ_mol": {"ωB97M-V": -24.9, "PW6B95-D3(BJ)": -20.6, "PBE0-D3(BJ)": -32.9, "r²SCAN-D4": -60.4, "range": "39.8 kJ/mol, 115% of their mean size", "signs": "agree"}, "of_which_zero_point_kJ_mol": 0.8, "reaction_entropy_at_298_K_J_mol_K": -149.5, "ωB97M-V_reaction_free_energy_at_1_bar_kJ_mol": {"100 °C": 31.2, "200 °C": 46.4, "300 °C": 61.5, "400 °C": 76.3}, "paths": [{"whole_spin": "singlet", "tries": 264, "path": "The lowest found. A lower one may exist.", "stages": [{"saddle_between": "the reactants' complex and the product, by descents on the potential, whose saddle is like this one", "imaginary_mode_cm-1": "860i", "enthalpy_over_the_free_reactants_at_298_K_kJ_mol": {"ωB97M-V": 9.6, "PW6B95-D3(BJ)": 12.3, "PBE0-D3(BJ)": -0.9, "r²SCAN-D4": -25.9, "range": "38.2 kJ/mol, 314% of their mean size", "signs": "differ"}, "of_which_zero_point_kJ_mol": -3.0, "entropy_at_298_K_J_mol_K": -154.3, "parting": ["N–H 1.65 Å, order 0.36"], "forming": ["Rh–N 2.02 Å, order 0.66", "Rh–H 1.54 Å, order 0.71"], "charge_on_the_first_reactants_atoms_e": 0.14, "structure_Å": "Rh 0.00 0.00 0.00; C -2.34 1.10 -2.03; H -2.13 0.29 -2.75; H -3.43 1.21 -1.98; H -1.92 2.04 -2.45; N -1.77 0.76 -0.75; C -1.97 1.47 0.35; C -2.92 2.63 0.43; H -2.50 3.49 -0.12; H -3.10 2.94 1.47; H -3.88 2.38 -0.04; N -1.20 1.03 1.34; C -1.02 1.73 2.59; H -0.53 2.72 2.47; H -0.38 1.13 3.25; H -1.97 1.89 3.12; C 0.76 -0.86 -1.46; O 1.22 -1.39 -2.36; N 1.61 -0.23 1.20; H 0.35 -1.23 0.85; H 1.41 -0.25 2.19; H 2.30 -0.95 1.02"}], "lowest_complexes_found": [{"what": "the reactants' complex", "enthalpy_over_the_free_reactants_at_298_K_kJ_mol": {"ωB97M-V": -132.3, "PW6B95-D3(BJ)": -128.1, "PBE0-D3(BJ)": -136.4, "r²SCAN-D4": -140.9, "range": "12.8 kJ/mol, 10% of their mean size", "signs": "agree"}, "entropy_at_298_K_J_mol_K": -143.7, "parting": ["N–H 1.02 Å, order 0.97"], "forming": ["Rh–N 2.12 Å, order 0.41", "Rh–H 2.64 Å, order 0.00"], "charge_on_the_first_reactants_atoms_e": -0.23}]}], "rates": {"°C": [100, 200, 300, 400], "log10_rate_constant_cm3_per_molecule_and_s": {"ωB97M-V": [-15.7, -15.3, -15.0, -14.8], "PW6B95-D3(BJ)": [-16.0, -15.6, -15.2, -15.0], "PBE0-D3(BJ)": [-14.3, -14.2, -14.1, -14.0], "r²SCAN-D4": [-10.9, -11.5, -11.9, -12.1], "range": [5.1, 4.1, 3.3, 2.9]}, "ωB97M-V_log10_chance_per_collision": [-6.4, -6.1, -5.8, -5.6], "ωB97M-V_limited_at_300_°C_by": "a saddle", "ωB97M-V_tunnelling_factor_at_the_highest_saddle": [1.6, 1.4, 1.2, 1.2]}, "doubts": ["A single product has to lose its energy in collisions, so at a reactor's low pressure the rate can be far lower, or the product may fall apart in another way.", "Some of these results are doubtful; see the notes after them."], "notes_on_the_results": {"doubts": ["In ωB97X-D3(BJ) RhH(Me-amd)(NH2)(CO) has a singlet form at least 117 kJ/mol lower, in which a new H–N bond has formed and a ligand has left the Rh, so it may not last.", "At 100 °C and 1 bar a complex's free energy in ωB97M-V is 78 kJ/mol under both the free reactants' and the products'. So once collisions have cooled it the pair can be held there, and the products may come far more slowly than this rate, which counts only free reactants."]}, "run_times": ["search over shapes, conformers and spins, with the learned potential OrbMol-v2, 3 runs (4 to 22 atoms): 12 to 150 s each on 4 vCPUs (AMD EPYC).", "ωB97X-D3(BJ) relaxations and vibrations, and single points in four functionals, in PySCF (18 atoms): 2,462 s on 8 vCPUs (AMD EPYC).", "ωB97X-D3(BJ) relaxations and vibrations, and single points in four functionals, in PySCF (4 atoms): 16 s on 4 vCPUs (AMD EPYC).", "ωB97X-D3(BJ) relaxations and vibrations, and single points in four functionals, in PySCF (22 atoms): 2,138 s on 16 vCPUs (AMD EPYC).", "search for a reaction's path, with the learned potential OrbMol-v2, 3 runs (22 atoms): 728 to 1,006 s each on 16 vCPUs (AMD EPYC).", "ωB97X-D3(BJ) saddle search and vibrations, and single points in four functionals, in PySCF (22 atoms): 1,181 s on 16 vCPUs (Intel Xeon).", "ωB97X-D3(BJ) relaxation of a complex, its vibrations, and single points in four functionals, in PySCF (22 atoms): 2,152 s on 16 vCPUs (AMD EPYC)."]}